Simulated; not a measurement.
{"material": "Pm-3m LaAlO₃(110) on Fm-3m Cs₂ZrCl₆(110)", "family": "junctions of semiconductors and insulators", "design": {"substrate": "Cs2ZrCl6", "film": "LaAlO3 Pm-3m", "fit": 1}, "method": "One abrupt interface between two stoichiometric slabs in vacuum, at 0 K, with the film strained to the substrate. Indices are on the axes of each space group's standard setting. Each crystal was relaxed beforehand in r²SCAN+rVV10 in VASP. The learned potential PET-MAD ranked its faces and endings, and with D3 chose the arrangement, and but for magnetic metals and some other magnets set the film's thinning and inner displacements and each slab's far face, which DFT holds as they are. r²SCAN+rVV10 in our DFT code (PAW, 480 eV, dipole correction) relaxed up to 6 Å on each side of the interface, and the same atoms of each slab alone, for up to three pairs of endings. The values are those of the pair with the highest work of separation less the cost of its two cuts, which is the potential's less what the bare slabs gain in DFT. Band edges are those of the unstrained bulk crystals in HSE06, plus any spin–orbit shift from r²SCAN in VASP, lined up by the atoms' potentials in each slab's middle, and followed to the interface along any field there.", "check_against_measurements": {"summary": "The valence offsets were compared with published measurements on 103 pairs, whatever face was measured, and the conduction offsets on 40, many of them derived from measured gaps. They were 0.91 and 0.93 eV off (root mean square). Half of the valence offsets were within 0.38 eV, but 19 missed by over 1 eV, and the worst by 3.9 eV. Sorted afterwards, those with a face that is said to be made neutral by a partly filled plane, or with a warning of a field, did no better than predicting no change, and those with a gap of over 6 eV were about 1.2 eV off. The work and the dipole are unchecked. About a fifth of the library was added after this comparison: most of its magnets, ordered alloys and semimetals, every crystal of over 24 atoms, and those with Pr, Nd or a noble gas.", "properties": {"valence offset": {"bar": "missed, with a mean error in a change of 0.92 eV, against a bar of 0.35 and 1.76 for predicting no change", "least_change_taken_as_resolved": "0.95 eV"}, "conduction offset": {"bar": "missed, with a mean error in a change of 0.70 eV, against a bar of 0.35 and 1.42 for predicting no change", "least_change_taken_as_resolved": "0.95 eV"}}}, "known_limit": "Our DFT code often warns that a k-mesh, which is shifted off Γ, lacks the crystal's symmetry. For 107 bulk crystals with that warning, the HSE06 gaps were within 0.1 eV of VASP's. Its effect on the slabs is untested.", "warnings": ["Nothing tests how far the two crystals would react in time, or whether this interface could be grown. Other faces, endings or oxygen contents can give very different values."], "caution": "Some of these results are doubtful; see the notes after them.", "substrate": {"formula": "Cs2ZrCl6", "space_group": "Fm-3m", "lattice_lengths_A": [10.317, 10.317, 10.317], "face": "(110)", "cells_in_the_ending": 1, "outer_planes_before_relaxing": "Cl₂, Cs₂ZrCl₂ at 1.7 Å (the cut goes through a plane of Cl₄, and leaves it partly filled, with Cl₂)", "on_the_relaxed_bare_face": "each element's outermost atom lies at a depth of 0.0 Å for Cl, 1.6 Å for Zr and 1.8 Å for Cs", "hse06_gap_eV": 4.92, "r2scan_rvv10_gap_without_spin_orbit_coupling_eV": 4.04, "spin_orbit_coupling_included": true, "bare_ionisation_energy_eV": 8.16, "bare_electron_affinity_eV": 3.23}, "film": {"formula": "LaAlO3", "space_group": "Pm-3m", "lattice_lengths_A": [3.775, 3.775, 3.775], "face": "(110)", "cells_in_the_ending": 1, "outer_planes_before_relaxing": "O, LaAlO at 1.3 Å, O₂ at 2.7 Å (the cut goes through a plane of O₂, and leaves it partly filled, with O)", "on_the_relaxed_bare_face": "each element's outermost atom lies at a depth of 0.0 Å for O, 1.0 Å for La and 1.1 Å for Al", "note": "The lattice lengths are the unstrained crystal's, and the bare levels the strained film's.", "hse06_gap_eV": 4.87, "r2scan_rvv10_gap_without_spin_orbit_coupling_eV": 4.0, "spin_orbit_coupling_included": true, "bare_ionisation_energy_eV": 7.65, "bare_electron_affinity_eV": 2.78}, "fit": "4 cells of LaAlO₃(110) on 1 of Cs₂ZrCl₆(110), with [001] along [1-10], in 75.3 Å² and 185 atoms; the film is strained by −3.4% and −3.4% in the plane and +1.9% along its normal", "values": {"valence_offset_eV": 1.22, "conduction_offset_eV": 1.16, "work_of_separation_J_per_m2": 0.44, "shortest_distance_across_A": 2.76, "interface_dipole_eV": 0.71, "alignment": "staggered (type II), with the lower conduction edge in Cs₂ZrCl₆ and the higher valence edge in LaAlO₃"}, "standard_errors": {}, "definitions": {"valence_offset_eV": "The film's valence edge less the substrate's.", "conduction_offset_eV": "The film's conduction edge less the substrate's.", "work_of_separation_J_per_m2": "The energy to part the interface into two relaxed slabs, with the film still strained.", "shortest_distance_across_A": "The shortest distance between an atom of the substrate and one of the film.", "interface_dipole_eV": "How far joining raises the film's levels against the substrate's, from where a common vacuum level puts them."}, "search": ["the learned potential PET-MAD, with D3's dispersion, relaxed 32 placings, and has a work of separation of 0.52 J/m² for this one", "Cs₂ZrCl₆ ends, before relaxing and in one cell of its face, in Cl₂, Cs₂ZrCl₂ at 1.7 Å (the cut goes through a plane of Cl₄, and leaves it partly filled, with Cl₂)", "LaAlO₃ ends, before relaxing and in one cell of its face, in O, LaAlO at 1.3 Å, O₂ at 2.7 Å (the cut goes through a plane of O₂, and leaves it partly filled, with O)"], "other_endings": [], "bonding": "shortest distance across 2.76 Å (Al–Cl, the film's atom first); contacts within 1.17 times their covalent radii and 0.7 Å of both atoms' shortest: O–Cs 5.3 per nm² at 3.15–3.22 Å, La–Cl 5.3 per nm² at 3.16–3.43 Å", "structure": {"cell_A": [[7.295, 0.0, 0.0], [0.0, 10.317, 0.0], [0.0, 0.0, 51.2]], "symbols": "Cl Cl Cs Cs Zr Cl Cl Cl Cl Cl Cl Cs Cs Zr Cl Cl Cl Cl Cl Cl Cs Cs Zr Cl Cl Cl Cl Cl Cl Cs Cs Zr Cl Cl Cl Cl Cl Cl Cs Cs Zr Cl Cl Cl Cl O La Al O O O La Al O O O La Al O O O La Al O O O La Al O O O La Al O O O La Al O O O La Al O O O La Al O O O La Al O O O La Al O O O La Al O O O La Al O O O La Al O O O La Al O O O La Al O O O La Al O O O La Al O O O La Al O O O La Al O O O La Al O O O La Al O O O La Al O O O La Al O O O La Al O O O La Al O O O La Al O O O La Al O O", "substrate_atoms": 45, "positions_from_the_learned_potential_A": [[5.49, 0.0, 6.77], [1.79, 10.31, 6.77], [3.65, 2.44, 8.6], [3.65, 7.87, 8.59], [7.29, 0.0, 8.42], [7.29, 7.84, 8.49], [7.29, 2.48, 8.5], [1.71, 10.32, 10.25], [5.58, 10.31, 10.25], [1.92, 5.16, 10.39], [5.38, 5.15, 10.39], [0.0, 7.76, 12.14], [0.0, 2.56, 12.14], [3.65, 5.16, 12.17], [3.64, 2.69, 12.18], [3.65, 7.63, 12.18], [5.4, 5.16, 13.91], [1.9, 5.16, 13.91], [5.55, 10.32, 14.06], [1.75, 10.32, 14.06], [3.65, 2.58, 15.81], [3.65, 7.74, 15.81], [0.0, 0.0, 15.81], [0.0, 7.84, 15.81], [0.0, 2.47, 15.81], [1.75, 0.0, 17.56], [5.55, 0.0, 17.56], [1.9, 5.16, 17.71], [5.4, 5.16, 17.71], [0.0, 7.7, 19.35], [0.0, 2.62, 19.37], [3.65, 5.17, 19.45], [3.64, 2.7, 19.51], [3.65, 7.63, 19.48], [5.39, 5.18, 21.23], [1.9, 5.18, 21.23], [5.51, 10.3, 21.21], [1.77, 10.29, 21.22], [3.64, 2.83, 23.27], [3.64, 7.71, 23.22], [7.28, 10.27, 22.84], [7.28, 7.84, 23.03], [7.28, 2.39, 23.06], [1.8, 0.01, 24.65], [5.46, 0.01, 24.65], [1.8, 7.66, 44.43], [7.28, 6.74, 43.42], [1.81, 9.13, 43.33], [7.28, 9.46, 43.59], [1.81, 0.26, 42.09], [1.81, 8.06, 41.88], [7.27, 9.29, 40.61], [1.8, 6.68, 40.65], [7.28, 6.68, 40.64], [1.81, 7.95, 39.25], [1.81, 0.22, 39.31], [7.28, 1.53, 37.93], [1.8, 9.27, 37.93], [7.28, 9.27, 37.93], [1.8, 0.24, 36.57], [1.8, 7.98, 36.57], [7.28, 9.27, 35.21], [1.8, 1.53, 35.21], [7.28, 1.53, 35.21], [1.8, 7.98, 33.85], [1.8, 0.24, 33.85], [7.28, 1.53, 32.49], [1.8, 9.27, 32.49], [7.28, 9.27, 32.49], [1.82, 0.22, 31.09], [1.83, 7.95, 31.18], [7.27, 9.31, 29.73], [1.79, 1.52, 29.74], [7.28, 1.55, 29.85], [1.81, 8.06, 28.56], [1.74, 0.3, 28.25], [7.28, 1.58, 26.65], [1.8, 9.12, 27.06], [7.28, 9.29, 26.94], [1.86, 7.58, 25.99], [1.8, 2.5, 44.43], [7.28, 1.58, 43.42], [1.81, 3.97, 43.33], [7.28, 4.3, 43.59], [1.81, 5.42, 42.09], [1.81, 2.9, 41.88], [7.27, 4.13, 40.61], [1.8, 1.52, 40.65], [7.28, 1.52, 40.64], [1.81, 2.79, 39.25], [1.81, 5.38, 39.31], [7.28, 6.69, 37.93], [1.8, 4.11, 37.93], [7.28, 4.11, 37.93], [1.8, 5.4, 36.57], [1.8, 2.82, 36.57], [7.28, 4.11, 35.21], [1.8, 6.69, 35.21], [7.28, 6.69, 35.21], [1.8, 2.82, 33.85], [1.8, 5.4, 33.85], [7.28, 6.69, 32.49], [1.8, 4.11, 32.49], [7.28, 4.11, 32.49], [1.8, 5.38, 31.12], [1.84, 2.79, 31.17], [7.27, 4.12, 29.8], [1.79, 6.69, 29.8], [7.28, 6.7, 29.82], [1.82, 2.9, 28.54], [1.76, 5.43, 28.37], [7.28, 6.74, 26.97], [1.81, 4.01, 27.14], [7.28, 4.27, 26.86], [1.88, 2.65, 25.95], [5.45, 7.66, 44.43], [3.63, 6.74, 43.42], [5.45, 9.13, 43.33], [3.63, 9.46, 43.59], [5.45, 0.26, 42.09], [5.45, 8.06, 41.88], [3.63, 9.29, 40.61], [5.45, 6.68, 40.65], [3.63, 6.68, 40.64], [5.45, 7.95, 39.25], [5.45, 0.22, 39.31], [3.63, 1.53, 37.93], [5.45, 9.27, 37.93], [3.63, 9.27, 37.93], [5.45, 0.24, 36.57], [5.45, 7.98, 36.57], [3.63, 9.27, 35.21], [5.45, 1.53, 35.21], [3.63, 1.53, 35.21], [5.45, 7.98, 33.85], [5.45, 0.24, 33.85], [3.63, 1.53, 32.49], [5.45, 9.27, 32.49], [3.63, 9.27, 32.49], [5.44, 0.22, 31.09], [5.43, 7.95, 31.18], [3.63, 9.29, 29.8], [5.47, 1.52, 29.74], [3.63, 1.49, 29.72], [5.44, 8.07, 28.56], [5.52, 0.3, 28.25], [3.63, 1.56, 27.05], [5.45, 9.12, 27.06], [3.63, 9.39, 27.0], [5.39, 7.58, 25.99], [5.45, 2.5, 44.43], [3.63, 1.58, 43.42], [5.45, 3.97, 43.33], [3.63, 4.3, 43.59], [5.45, 5.42, 42.09], [5.45, 2.9, 41.88], [3.63, 4.13, 40.61], [5.45, 1.52, 40.65], [3.63, 1.52, 40.64], [5.45, 2.79, 39.25], [5.45, 5.38, 39.31], [3.63, 6.69, 37.93], [5.45, 4.11, 37.93], [3.63, 4.11, 37.93], [5.45, 5.4, 36.57], [5.45, 2.82, 36.57], [3.63, 4.11, 35.21], [5.45, 6.69, 35.21], [3.63, 6.69, 35.21], [5.45, 2.82, 33.85], [5.45, 5.4, 33.85], [3.63, 6.69, 32.49], [5.45, 4.11, 32.49], [3.63, 4.11, 32.49], [5.46, 5.38, 31.12], [5.42, 2.79, 31.17], [3.63, 4.11, 29.84], [5.47, 6.69, 29.79], [3.63, 6.66, 29.79], [5.44, 2.9, 28.54], [5.5, 5.43, 28.37], [3.63, 6.74, 27.18], [5.45, 4.01, 27.14], [3.63, 4.35, 26.93], [5.38, 2.65, 25.95]], "relaxed_positions_A": [[5.49, 0.0, 6.77], [1.79, 10.31, 6.77], [3.65, 2.44, 8.6], [3.65, 7.87, 8.59], [7.29, 0.0, 8.42], [7.29, 7.84, 8.49], [7.29, 2.48, 8.5], [1.71, 10.32, 10.25], [5.58, 10.31, 10.25], [1.92, 5.16, 10.39], [5.38, 5.15, 10.39], [0.0, 7.76, 12.14], [0.0, 2.56, 12.14], [3.65, 5.16, 12.17], [3.64, 2.69, 12.18], [3.65, 7.63, 12.18], [5.4, 5.16, 13.91], [1.9, 5.16, 13.91], [5.55, 10.32, 14.06], [1.75, 10.32, 14.06], [3.65, 2.58, 15.81], [3.65, 7.74, 15.81], [0.0, 0.0, 15.81], [0.0, 7.84, 15.81], [0.0, 2.47, 15.81], [1.75, 0.0, 17.56], [5.55, 0.0, 17.56], [1.9, 5.16, 17.71], [5.4, 5.16, 17.71], [-0.0, 7.7, 19.39], [-0.0, 2.63, 19.41], [3.65, 5.17, 19.47], [3.65, 2.7, 19.48], [3.65, 7.64, 19.45], [5.39, 5.19, 21.23], [1.9, 5.19, 21.22], [5.5, 10.3, 21.18], [1.78, 10.3, 21.19], [3.64, 2.84, 23.35], [3.64, 7.72, 23.29], [7.28, 10.29, 22.83], [7.28, 7.86, 22.97], [7.28, 2.43, 22.97], [1.8, 0.03, 24.61], [5.47, 0.03, 24.6], [1.81, 7.65, 44.47], [7.28, 6.73, 43.45], [1.81, 9.13, 43.37], [7.28, 9.45, 43.62], [1.81, 0.25, 42.13], [1.81, 8.05, 41.92], [7.28, 9.28, 40.64], [1.81, 6.68, 40.69], [7.28, 6.67, 40.68], [1.81, 7.95, 39.28], [1.81, 0.22, 39.34], [7.28, 1.53, 37.96], [1.81, 9.27, 37.96], [7.28, 9.27, 37.96], [1.81, 0.24, 36.6], [1.81, 7.98, 36.6], [7.28, 9.27, 35.24], [1.81, 1.53, 35.24], [7.28, 1.53, 35.24], [1.81, 7.98, 33.88], [1.81, 0.24, 33.88], [7.28, 1.53, 32.52], [1.81, 9.27, 32.52], [7.28, 9.27, 32.52], [1.82, 0.21, 31.11], [1.83, 7.94, 31.2], [7.28, 9.3, 29.76], [1.79, 1.52, 29.76], [7.28, 1.54, 29.86], [1.81, 8.05, 28.56], [1.73, 0.29, 28.26], [7.28, 1.56, 26.69], [1.81, 9.11, 27.07], [7.28, 9.3, 26.93], [1.87, 7.59, 25.99], [1.81, 2.5, 44.47], [7.28, 1.57, 43.45], [1.81, 3.97, 43.37], [7.28, 4.29, 43.62], [1.81, 5.41, 42.13], [1.81, 2.89, 41.92], [7.28, 4.12, 40.64], [1.81, 1.52, 40.69], [7.28, 1.52, 40.68], [1.81, 2.79, 39.28], [1.81, 5.38, 39.34], [7.28, 6.69, 37.96], [1.81, 4.11, 37.96], [7.28, 4.11, 37.96], [1.81, 5.4, 36.6], [1.81, 2.82, 36.6], [7.28, 4.11, 35.24], [1.81, 6.69, 35.24], [7.28, 6.69, 35.24], [1.81, 2.82, 33.88], [1.81, 5.4, 33.88], [7.28, 6.69, 32.52], [1.81, 4.11, 32.52], [7.28, 4.11, 32.52], [1.8, 5.37, 31.14], [1.84, 2.78, 31.19], [7.28, 4.11, 29.81], [1.79, 6.69, 29.81], [7.28, 6.7, 29.83], [1.82, 2.9, 28.55], [1.76, 5.42, 28.37], [7.28, 6.72, 26.97], [1.81, 4.0, 27.14], [7.28, 4.26, 26.87], [1.88, 2.64, 25.96], [5.45, 7.65, 44.47], [3.63, 6.73, 43.45], [5.46, 9.13, 43.37], [3.63, 9.45, 43.62], [5.46, 0.25, 42.13], [5.46, 8.05, 41.92], [3.63, 9.28, 40.64], [5.45, 6.68, 40.69], [3.63, 6.67, 40.68], [5.46, 7.95, 39.28], [5.46, 0.22, 39.34], [3.63, 1.53, 37.96], [5.45, 9.27, 37.96], [3.63, 9.27, 37.96], [5.45, 0.24, 36.6], [5.45, 7.98, 36.6], [3.63, 9.27, 35.24], [5.45, 1.53, 35.24], [3.63, 1.53, 35.24], [5.45, 7.98, 33.88], [5.45, 0.24, 33.88], [3.63, 1.53, 32.52], [5.45, 9.27, 32.52], [3.63, 9.27, 32.52], [5.44, 0.21, 31.11], [5.43, 7.94, 31.2], [3.63, 9.28, 29.83], [5.47, 1.52, 29.76], [3.63, 1.48, 29.73], [5.45, 8.05, 28.56], [5.53, 0.29, 28.26], [3.63, 1.54, 27.07], [5.46, 9.11, 27.07], [3.63, 9.4, 26.99], [5.39, 7.59, 25.99], [5.45, 2.5, 44.47], [3.63, 1.57, 43.45], [5.46, 3.97, 43.37], [3.63, 4.29, 43.62], [5.46, 5.41, 42.13], [5.46, 2.89, 41.92], [3.63, 4.12, 40.64], [5.45, 1.52, 40.69], [3.63, 1.52, 40.68], [5.46, 2.79, 39.28], [5.46, 5.38, 39.34], [3.63, 6.69, 37.96], [5.45, 4.11, 37.96], [3.63, 4.11, 37.96], [5.45, 5.4, 36.6], [5.45, 2.82, 36.6], [3.63, 4.11, 35.24], [5.45, 6.69, 35.24], [3.63, 6.69, 35.24], [5.45, 2.82, 33.88], [5.45, 5.4, 33.88], [3.63, 6.69, 32.52], [5.45, 4.11, 32.52], [3.63, 4.11, 32.52], [5.46, 5.37, 31.14], [5.42, 2.78, 31.19], [3.63, 4.11, 29.86], [5.47, 6.69, 29.81], [3.63, 6.65, 29.79], [5.44, 2.9, 28.55], [5.5, 5.42, 28.37], [3.63, 6.72, 27.19], [5.45, 4.0, 27.14], [3.63, 4.35, 26.93], [5.38, 2.64, 25.96]], "largest_force_eV_per_A": 0.008}, "notes_on_the_results": {"warnings": ["Cs₂ZrCl₆'s bare levels, and so the dipole, are those of its partly filled plane, and may be far from a real surface's. So may the line-up, where the crystals hardly bond.", "In the slab of LaAlO₃, the elements' potentials have shifted from the bulk's by amounts that differ by 0.40 eV, and their mean places its edges.", "LaAlO₃'s bare levels, and so the dipole, are those of its partly filled plane, and may be far from a real surface's. So may the line-up, where the crystals hardly bond."]}, "run_times": ["structure search with the learned potential PET-MAD and D3 (185 atoms): 434 s on 16 vCPUs (AMD EPYC).", "r²SCAN+rVV10 potentials and edges of a bulk crystal in our DFT code, 2 runs (5 to 9 atoms): 4 to 8 s each on 16 vCPUs (AMD EPYC).", "HSE06 band edges of a bulk crystal in our DFT code, 2 runs (5 to 9 atoms): 5 to 10 s each on 16 vCPUs (AMD EPYC).", "r²SCAN+rVV10 relaxation of a slab in our DFT code, 3 runs (45 to 185 atoms): 29 to 447 s each on 16 vCPUs (AMD EPYC, Intel Xeon).", "r²SCAN+rVV10 single point of a slab in our DFT code, 3 runs (45 to 185 atoms): 25 to 173 s each on 16 vCPUs (AMD EPYC, Intel Xeon)."]}